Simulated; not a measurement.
{"series": "The ideal strength of C11b crystals in biaxial tension in (0 0 1)", "what_changes": "the crystal", "about": "These values are gathered from the members' own records, and the series may have further members that aren't given here. A pair of members is compared in the methods that have both. The methods disagree on it if two put it in opposite orders, each by more than any stated margin, and it's otherwise too close to tell if one is within that margin. Signs are counted likewise. A percentage is null where the mean size is within the margin. Agreement between methods doesn't show that they're right.", "quantities": [{"quantity": "the peak stress, in GPa", "methods_and_checks": ["The ideal strength is the first peak of the true stress against the engineering strain, along a path that keeps the cell's periodicity and the symmetry that the load leaves. It is an upper bound for a crystal with no defects, and real ones usually fail far below it. Each functional followed its own path in VASP 6.6.1 (a patched build). Values of this sort haven't been checked against measurements."], "members": [{"member": "C11b MoSi2", "r2SCAN": 34.2, "PBEsol": 35.4, "RPBE": 31.3}, {"member": "C11b WSi2", "note": "In r²SCAN the path becomes unstable at about 11.9% strain and 36.4 GPa, which is 94% of its highest stress, by a soft phonon at q = (0.5, 0, 0.5). Beyond that the crystal would leave this path. It may fail there, or turn into a less symmetric form that carries more, which wasn't followed.", "r2SCAN": 38.6, "PBEsol": 39.0, "RPBE": 34.9}], "agreement": {"margin": 0.2, "all methods": {"on_each_member's_sign": {"agree": 2, "disagree": 0}, "on_each_pair's_order": {"agree": 1, "disagree": 0}}, "PBEsol against r2SCAN": {"on_each_member's_sign": {"agree": 2, "disagree": 0}, "on_each_pair's_order": {"agree": 1, "disagree": 0}, "mean_difference": 0.8, "mean_absolute_difference_as_percent_of_the_mean_size": 2.2, "mean_absolute_difference_in_changes_between_members_as_percent_of_their_mean_size": 18.2}, "RPBE against r2SCAN": {"on_each_member's_sign": {"agree": 2, "disagree": 0}, "on_each_pair's_order": {"agree": 1, "disagree": 0}, "mean_difference": -3.3, "mean_absolute_difference_as_percent_of_the_mean_size": 9.1, "mean_absolute_difference_in_changes_between_members_as_percent_of_their_mean_size": 18.2}}}, {"quantity": "the strain at the peak, in per cent", "methods_and_checks": ["The ideal strength is the first peak of the true stress against the engineering strain, along a path that keeps the cell's periodicity and the symmetry that the load leaves. It is an upper bound for a crystal with no defects, and real ones usually fail far below it. Each functional followed its own path in VASP 6.6.1 (a patched build). Values of this sort haven't been checked against measurements."], "members": [{"member": "C11b MoSi2", "r2SCAN": 14.0, "PBEsol": 16.0, "RPBE": 14.0}, {"member": "C11b WSi2", "note": "In r²SCAN the path becomes unstable at about 11.9% strain and 36.4 GPa, which is 94% of its highest stress, by a soft phonon at q = (0.5, 0, 0.5). Beyond that the crystal would leave this path. It may fail there, or turn into a less symmetric form that carries more, which wasn't followed.", "r2SCAN": 16.0, "PBEsol": 16.0, "RPBE": 16.0}], "agreement": {"margin": 2.0, "all methods": {"on_each_member's_sign": {"agree": 2, "disagree": 0}, "on_each_pair's_order": {"agree": 0, "disagree": 0, "too_close_to_tell": 1}}, "PBEsol against r2SCAN": {"on_each_member's_sign": {"agree": 2, "disagree": 0}, "on_each_pair's_order": {"agree": 0, "disagree": 0, "too_close_to_tell": 1}, "mean_difference": 1.0, "mean_absolute_difference_as_percent_of_the_mean_size": 6.7, "mean_absolute_difference_in_changes_between_members_as_percent_of_their_mean_size": null}, "RPBE against r2SCAN": {"on_each_member's_sign": {"agree": 2, "disagree": 0}, "on_each_pair's_order": {"agree": 0, "disagree": 0, "too_close_to_tell": 1}, "mean_difference": 0.0, "mean_absolute_difference_as_percent_of_the_mean_size": 0.0, "mean_absolute_difference_in_changes_between_members_as_percent_of_their_mean_size": null}}}]}